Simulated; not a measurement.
{"formula": "Ce2O(CN2)2", "space_group": "C2/c", "property": "Bader charges", "method": {"name": "r²SCAN, with Bader's analysis of the density", "program": "our DFT code", "known_error": "In our tests on over 100 crystals, our DFT code's and VASP's mean charges of an element differed by 0.01 e in the median, and by about 0.3 e at most, in perchlorates, where our DFT code's match a calculation with all the electrons."}, "notes": ["A Bader charge is not an oxidation state: in a salt it's usually smaller, and in an alloy it also counts how the atoms share the space.", "Our own script averages the atoms' charges, and gives any maximum of the density on a bond between two like atoms of a non-metal or metalloid to those atoms.", "The remaining notes are on the crystal's structure and ground state.", "r²SCAN leaves the 4f electron of trivalent Ce at the Fermi level, which can make an insulator a metal. A partly filled 4f shell has several states in r²SCAN, and a calculation can end in one that is up to 0.1 eV per atom above the lowest.", "r²SCAN can choose the wrong magnetic order, or give one to a crystal that really has none."], "caution": "The crystal's structure or ground state is in some doubt; see the notes after the results.", "structure": {"cell": {"a": 13.441, "b": 6.169, "c": 6.06, "beta": 104.9}, "sites": [["Ce", "8f", 0.1004, 0.2144, 0.0747], ["C", "8f", 0.1529, 0.274, 0.6106], ["O", "4e", 0, 0.97, 0.25], ["N", "8f", 0.0925, 0.3835, 0.4662], ["N", "8f", 0.2086, 0.1572, 0.754]], "relaxed_in": "r²SCAN", "starting_structure": "a guess, made by putting other elements into another crystal's structure, and relaxing or resizing it with learned potentials"}, "values": {"mean_charges_e": {"Ce": 2.14, "C": 1.69, "O": -1.33, "N": -1.58}, "mean_basin_volumes_Å3": {"Ce": 17.8, "C": 5.8, "O": 12.8, "N": 15.4}}, "ground_state": {"method": "r²SCAN", "program": "our DFT code", "energy_above_hull_meV_per_atom": 7, "magnetic_order": "ferromagnetic", "kind_of_order_is_decided_in_this_method": false}, "notes_on_the_results": {"notes": ["The remaining notes are on the crystal's structure and ground state.", "The magnetic order is undecided, since the lowest states are too close to rank with confidence.", "The gap depends on the order: in r²SCAN and on the same k-points, another state, with a net moment of 1.0 μB per formula unit, has a gap that is 0.06 eV wider.", "Beside the open 4f shell of trivalent Ce, the gap in r²SCAN usually opens at the 4f levels, and one of this size was typically a third of HSE06's in our tests."]}, "run_times": {"this_property": ["Our DFT code, r²SCAN single point with Bader charges (18 atoms, 144 k-points, spin-polarised): 4.5 min on 16 vCPUs (Intel Xeon)."]}}